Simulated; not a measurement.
{"series": "Ordered monolayers: R = pentafluorophenyl; bare monoclinic HfO₂(-111); 3.44 molecules per nm²", "what_changes": "the head", "about": "These values are gathered from the members' own records, and the series may have further members that aren't given here. A pair of members is compared in the methods that have both. The methods disagree on it if two put it in opposite orders, each by more than any stated margin, and it's otherwise too close to tell if one is within that margin. Signs are counted likewise. A percentage is null where the mean size is within the margin. Agreement between methods doesn't show that they're right.", "quantities": [{"quantity": "the energy of the equation, per molecule, in eV", "methods_and_checks": ["Plane-wave PAW DFT in VASP 6.6.1, at 0 K with no vibrations. rev-vdW-DF2 relaxed the structures, and r²SCAN+rVV10, optB88-vdW and BEEF-vdW are single points on those. These calculations missed our marks against measured monolayers, as their changes of work function are off by 69 to 87%, mostly too negative, and their energies are unchecked. A second, harder search of 55 random layers found a packing over 0.1 eV lower for 3 of them, by up to 0.3 eV (16%). It moved their changes of work function, which depend strongly on the packing, by about 0.14 eV (12%) on average, and by up to 1.6 eV."], "members": [{"member": "R–COOH → RCOO* + H*", "rev-vdW-DF2": -2.79, "r²SCAN+rVV10": -3.13, "optB88-vdW": -3.07, "BEEF-vdW": -2.42}, {"member": "R–PO(OH)₂ → RPO₃H* + H*", "rev-vdW-DF2": -3.48, "r²SCAN+rVV10": -3.87, "optB88-vdW": -3.8, "BEEF-vdW": -2.92}, {"member": "R–SH → RS* + H*", "note": "Protons moved as it relaxed. In each cell the molecules have given 2 to the face, where by the equation they give 3. The values are of the relaxed structure.", "rev-vdW-DF2": -1.63, "r²SCAN+rVV10": -1.94, "optB88-vdW": -1.88, "BEEF-vdW": -1.21}], "agreement": {"margin": 0.1, "all methods": {"on_each_member's_sign": {"agree": 3, "disagree": 0}, "on_each_pair's_order": {"agree": 3, "disagree": 0}}, "r²SCAN+rVV10 against rev-vdW-DF2": {"on_each_member's_sign": {"agree": 3, "disagree": 0}, "on_each_pair's_order": {"agree": 3, "disagree": 0}, "mean_difference": -0.347, "mean_absolute_difference_as_percent_of_the_mean_size": 13.2, "mean_absolute_difference_in_changes_between_members_as_percent_of_their_mean_size": 4.3}, "optB88-vdW against rev-vdW-DF2": {"on_each_member's_sign": {"agree": 3, "disagree": 0}, "on_each_pair's_order": {"agree": 3, "disagree": 0}, "mean_difference": -0.283, "mean_absolute_difference_as_percent_of_the_mean_size": 10.8, "mean_absolute_difference_in_changes_between_members_as_percent_of_their_mean_size": 3.8}, "BEEF-vdW against rev-vdW-DF2": {"on_each_member's_sign": {"agree": 3, "disagree": 0}, "on_each_pair's_order": {"agree": 3, "disagree": 0}, "mean_difference": 0.45, "mean_absolute_difference_as_percent_of_the_mean_size": 17.1, "mean_absolute_difference_in_changes_between_members_as_percent_of_their_mean_size": 10.3}}}, {"quantity": "the change of work function, in eV", "methods_and_checks": ["Plane-wave PAW DFT in VASP 6.6.1, at 0 K with no vibrations. rev-vdW-DF2 relaxed the structures, and r²SCAN+rVV10, optB88-vdW and BEEF-vdW are single points on those. These calculations missed our marks against measured monolayers, as their changes of work function are off by 69 to 87%, mostly too negative, and their energies are unchecked. A second, harder search of 55 random layers found a packing over 0.1 eV lower for 3 of them, by up to 0.3 eV (16%). It moved their changes of work function, which depend strongly on the packing, by about 0.14 eV (12%) on average, and by up to 1.6 eV."], "members": [{"member": "R–COOH → RCOO* + H*", "rev-vdW-DF2": -0.38, "r²SCAN+rVV10": -0.4, "optB88-vdW": -0.36, "BEEF-vdW": -0.25}, {"member": "R–PO(OH)₂ → RPO₃H* + H*", "rev-vdW-DF2": -0.02, "r²SCAN+rVV10": -0.01, "optB88-vdW": 0.0, "BEEF-vdW": 0.1}, {"member": "R–SH → RS* + H*", "note": "Protons moved as it relaxed. In each cell the molecules have given 2 to the face, where by the equation they give 3. The values are of the relaxed structure.", "rev-vdW-DF2": 0.45, "r²SCAN+rVV10": 0.44, "optB88-vdW": 0.47, "BEEF-vdW": 0.56}], "agreement": {"margin": 0.3, "all methods": {"on_each_member's_sign": {"agree": 1, "disagree": 0, "too_close_to_tell": 2}, "on_each_pair's_order": {"agree": 3, "disagree": 0}}, "r²SCAN+rVV10 against rev-vdW-DF2": {"on_each_member's_sign": {"agree": 2, "disagree": 0, "too_close_to_tell": 1}, "on_each_pair's_order": {"agree": 3, "disagree": 0}, "mean_difference": -0.00667, "mean_absolute_difference_as_percent_of_the_mean_size": null, "mean_absolute_difference_in_changes_between_members_as_percent_of_their_mean_size": 3.6}, "optB88-vdW against rev-vdW-DF2": {"on_each_member's_sign": {"agree": 2, "disagree": 0, "too_close_to_tell": 1}, "on_each_pair's_order": {"agree": 3, "disagree": 0}, "mean_difference": 0.02, "mean_absolute_difference_as_percent_of_the_mean_size": null, "mean_absolute_difference_in_changes_between_members_as_percent_of_their_mean_size": 0.0}, "BEEF-vdW against rev-vdW-DF2": {"on_each_member's_sign": {"agree": 1, "disagree": 0, "too_close_to_tell": 2}, "on_each_pair's_order": {"agree": 3, "disagree": 0}, "mean_difference": 0.12, "mean_absolute_difference_as_percent_of_the_mean_size": null, "mean_absolute_difference_in_changes_between_members_as_percent_of_their_mean_size": 2.4}}}]}